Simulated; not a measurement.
{"subject": "Segregation of Ru to the Σ3 (110) twist boundary of Mo (bcc)", "series": ["Guests at the Σ3 (110) twist boundary of Mo (bcc), in which the guest changes", "Ru at the grain boundaries of Mo (bcc), in which the boundary changes", "Ru at the Σ3 (110) twist boundary of bcc metals, in which the host changes"], "method": "Plane-wave PAW r²SCAN, at a cutoff of 450 eV, with no spin–orbit coupling, zero-point energy or entropy. The periodic cell has 156 sites and one guest for every 0.84 nm² of the boundary, 9.5 Å from its images. Its size is fixed, and its second boundary, whose atoms are held, is 15.6 Å away. The learned potential PET-MAD proposed forms at the boundary from 27 starts. r²SCAN relaxed 7 of those forms, mostly the likeliest to be lowest. The perfect crystal, in a cell of 128 sites, was searched likewise. The starts had the guest both on sites and in holes, and an atom that it replaces goes to the perfect crystal. The boundary has more symmetry than the whole cell, so some of the forms that were relaxed may be near copies. Only the lowest of any that match is listed. A guest beside a vacancy wasn't tried, and a large one may lie lower there. Relaxations ran to 0.015 eV/Å, looser than the program's default, on 4 k-points with a Gaussian smearing of 0.25 eV. Each energy is a single point on 23 k-points, at a smearing of 0.15 eV, with a search for lower electronic states, extrapolated to no smearing. In those the program solves a few k-points and interpolates to the rest, which isn't its default, and the search's trials take a coarser mesh. The other cells' meshes are about as dense. The other methods are such single points on r²SCAN's lowest structures, scaled to their own volume of Mo: PBEsol (360 eV, lengths × 0.9932) and RPBE (360 eV, lengths × 1.008). Neighbours are an element's atoms up to 1.25 times as far as its nearest. A segregation energy is a form's energy less that of the guest's lowest form in the perfect crystal, so a negative one means that the boundary binds it. Whether the guest would dissolve or precipitate isn't tested.", "known_errors": "In our tests on 14 cases in metals, twice the area moved the lowest segregation energy by 0.04 eV on average (6% of the mean size, and at most 0.20 eV), and the change in the work of separation by 0.05 eV on average (5% of the mean size, and at most 0.39 eV). Harder searches on other potentials found a form over 0.05 eV lower, in the bulk or at the boundary, in none of 40 random cases, and on the faces in 1 of 40.", "lab_check": "This sort missed its lab check, of segregation energies in metals. Differences between guests' enthalpies in one metal were off by 0.43 eV, or 139% of their measured size. The median of three of our higher-energy boundaries stood for a polycrystal. Ours is the lowest site's energy at 0 K, while a measurement is made hot, and averages over many sites.", "clean_boundary": {"method": "r²SCAN", "crystal": "bcc", "sigma": 3, "disorientation_deg": 60.0, "energy_J_m2": 0.673, "excess_volume_A": 0.07, "work_of_separation_J_m2": 5.39, "roomiest_hole_radius_A": 1.93, "roomiest_hole_radius_in_the_bulk_A": 1.76, "repeat_in_coincidence_cells": 1, "found_by": "A search of 2,604 trials on interatomic potentials, ranked by the learned PET-MAD, varied the grains' slide, the boundary's number of atoms and its repeat, at the crystal's composition. r²SCAN relaxed the lowest candidates, and this is the lowest of those that ended soundly, or the simplest that ties with it."}, "in_the_perfect_crystal": [{"form": "in place of Mo", "r²SCAN": {"site_without_the_guest": {"neighbours": "14 Mo at a mean 2.91 Å", "Voronoi_volume_A3": 15.6}, "guest_to_neighbours_A": {"Mo": [2.74, 2.74, 2.74, 2.74, 2.74, 2.74, 2.74, 2.74, 3.12, 3.12, 3.12, 3.12, 3.12, 3.12]}, "guest_Voronoi_volume_A3": 15.7, "largest_move_of_the_host_A": 0.03, "guest_Bader_charge_e": -0.86}}], "at_the_boundary": [{"form": "in place of Mo, 1.2 Å from the plane", "r²SCAN": {"site_without_the_guest": {"neighbours": "13 Mo at a mean 2.89 Å", "Voronoi_volume_A3": 15.8}, "guest_to_neighbours_A": {"Mo": [2.68, 2.68, 2.68, 2.7, 2.71, 2.76, 2.8, 2.84, 3.05, 3.11, 3.12, 3.12, 3.13]}, "guest_Voronoi_volume_A3": 15.7, "largest_move_of_the_host_A": 0.06, "guest_Bader_charge_e": -0.85, "segregation_energy_eV": -0.42}}, {"form": "in place of Mo, 1.1 Å from the plane (the roomiest site)", "r²SCAN": {"site_without_the_guest": {"neighbours": "14 Mo at a mean 2.93 Å", "Voronoi_volume_A3": 16.1}, "guest_to_neighbours_A": {"Mo": [2.74, 2.74, 2.75, 2.75, 2.75, 2.76, 2.76, 2.78, 3.12, 3.14, 3.15, 3.15, 3.16, 3.21]}, "guest_Voronoi_volume_A3": 16.1, "largest_move_of_the_host_A": 0.04, "guest_Bader_charge_e": -0.85, "segregation_energy_eV": -0.36}}, {"form": "in place of Mo, 3.4 Å from the plane (the tightest site)", "r²SCAN": {"site_without_the_guest": {"neighbours": "14 Mo at a mean 2.90 Å", "Voronoi_volume_A3": 15.5}, "guest_to_neighbours_A": {"Mo": [2.72, 2.73, 2.74, 2.74, 2.74, 2.74, 2.74, 2.74, 3.09, 3.09, 3.1, 3.11, 3.13, 3.14]}, "guest_Voronoi_volume_A3": 15.6, "largest_move_of_the_host_A": 0.04, "guest_Bader_charge_e": -0.84, "segregation_energy_eV": -0.06}}], "lowest_form": {"segregation_energy_eV": {"r²SCAN": -0.42, "PBEsol": -0.4, "RPBE": -0.39}, "agreement": "The methods agree on the sign. In r²SCAN, PBEsol and RPBE the boundary binds the guest. They span 0.03 eV, or 7% of the largest."}, "cohesion": {"method": "The cell is parted at the weakest cut that was found for the clean boundary (others may be as weak) by 13 Å of vacuum, with a dipole correction, and relaxed. The change in the work of separation is the guest's energy on the faces less that in its lowest form at the boundary (Rice and Wang's measure), so a positive one strengthens it and a negative one embrittles it. This is ideal brittle parting, with no plasticity, and it matters only as far as the guest gathers there. r²SCAN relaxed 2 of the potential's forms on the faces.", "lab_check": "This sort passed its lab check, of the sign of a guest's effect on cohesion in metals. Most of those measurements are loose, and the size of the change is unchecked.", "with_the_guest_in_its_lowest_form_on_or_just_under_either_face": {"form": "in place of Mo, in the outermost plane of a face", "r²SCAN": {"site_without_the_guest": {"neighbours": "10 Mo at a mean 2.86 Å"}, "guest_to_neighbours_A": {"Mo": [2.59, 2.59, 2.74, 2.74, 2.75, 2.75, 3.0, 3.0, 3.14, 3.14]}, "largest_move_of_the_host_A": 0.04, "guest_Bader_charge_e": -0.82, "change_in_work_function_eV": -0.02, "segregation_energy_eV": -0.61}, "change_in_work_of_separation_eV_per_guest": {"r²SCAN": -0.19, "PBEsol": -0.16, "RPBE": -0.21}, "at_this_coverage": {"r²SCAN": {"J_m2": -0.04, "percent_of_the_clean_work": -0.7}}, "agreement": "The methods agree on the sign. In r²SCAN, PBEsol and RPBE it lowers the work of separation of the boundary. They span 0.05 eV, or 24% of the largest."}, "with_the_guest_left_where_that_cut_finds_it": "the same form"}, "structure": {"about": "The lowest form at the boundary, relaxed in r²SCAN, in Å, from the guest outwards. The boundary is normal to z.", "cell": [[7.718, 5.457, 0.0], [-7.718, 5.457, 0.0], [-1.294, -1.03, 29.101]], "atoms": "Ru 0.00 0.00 0.00; Mo 2.54 0.85 0.04; Mo -1.31 -0.13 2.34; Mo -1.33 0.86 -2.16; Mo 1.26 -0.97 -2.18; Mo -0.03 2.71 0.04; Mo -0.04 -2.76 0.05; Mo -2.62 -0.99 0.12; Mo 1.24 -1.05 2.33; Mo 1.24 1.76 -2.16; Mo 1.23 1.69 2.30; Mo -2.58 1.74 0.10; Mo -1.31 -1.85 -2.14; Mo 2.51 -1.87 0.04; Mo -1.35 2.61 2.40; Mo -1.34 -2.86 2.40; Mo 2.51 3.57 0.03; Mo -0.04 -0.05 -4.38; Mo -1.32 3.58 -2.16; Mo 3.82 -0.05 -2.16; Mo 1.25 -3.68 -2.16; Mo -3.89 -0.05 -2.15; Mo 3.82 0.76 2.39; Mo 1.25 -3.76 2.33; Mo -3.88 0.75 2.40; Mo -0.05 0.77 4.58; Mo 3.82 -1.98 2.39; Mo -3.89 -1.97 2.39; Mo -0.04 -1.95 4.58; Mo 2.54 0.85 -4.38; Mo -0.04 2.68 -4.38; Mo 3.82 2.68 -2.15; Mo 1.25 4.50 -2.17; Mo -2.61 -0.96 -4.38; Mo -0.04 -2.78 -4.38; Mo -3.89 2.68 -2.15; Mo 5.11 -0.98 0.10; Mo 2.52 -0.13 4.58; Mo -5.19 0.85 0.04; Mo -2.62 -1.05 4.60; Mo -2.61 1.77 -4.39; Mo 2.54 -1.88 -4.39; Mo 5.12 1.76 0.10; Mo -0.03 5.43 0.04; Mo -2.61 1.67 4.59; Mo -0.04 3.50 4.59; Mo 2.52 2.59 4.59; Mo 2.53 -2.87 4.59; Mo 2.53 3.58 -4.38; Mo -2.62 -3.78 4.60; Mo -0.04 -4.69 4.60; Mo 5.11 -0.96 -4.38; Mo 1.25 -0.96 -6.61; Mo -1.32 0.85 -6.61; Mo 6.39 0.86 -2.15; Mo 6.38 -0.14 2.39; Mo -5.18 0.85 -4.38; Mo -5.19 -0.14 4.59; Mo -1.32 -0.14 6.81; Mo 5.10 -1.05 4.60; Mo -6.47 -1.03 2.33; Mo 5.11 1.77 -4.37; Mo 1.25 1.76 -6.61; Mo -0.04 5.41 -4.38; Mo 1.24 -1.04 6.80; Mo -1.32 -1.87 -6.62; Mo 1.24 1.68 6.80; Mo -1.33 2.59 6.81; Mo -1.33 -2.86 6.82; Mo 3.83 -0.05 -6.61; Mo -1.32 3.58 -6.62; Mo -3.89 -0.06 -6.61; Mo 1.25 -3.69 -6.62; Mo 3.81 0.77 6.81; Mo 1.24 -3.77 6.81; Mo -3.90 0.77 6.81; Mo 3.82 -1.96 6.81; Mo -3.90 -1.96 6.81; Mo 1.25 4.49 -6.61; Mo 3.83 2.67 -6.61; Mo -3.89 2.67 -6.61; Mo -0.03 -0.06 -8.85; Mo -0.04 0.77 9.05; Mo 6.39 0.86 -6.61; Mo -0.03 2.67 -8.84; Mo 2.54 0.85 -8.84; Mo -0.04 -1.95 9.05; Mo -0.03 -2.78 -8.84; Mo -2.61 -0.97 -8.85; Mo 6.39 -0.14 6.81; Mo 2.53 -0.14 9.04; Mo -2.61 1.76 -8.85; Mo 2.54 -1.88 -8.85; Mo -6.47 -1.05 6.81; Mo -2.61 -1.04 9.04; Mo -2.61 1.69 9.04; Mo -0.04 3.50 9.05; Mo 2.53 2.59 9.04; Mo 2.53 -2.87 9.04; Mo 2.54 3.58 -8.84; Mo -2.61 -3.77 9.04; Mo -0.04 -4.68 9.05; Mo 5.11 -0.97 -8.85; Mo -5.18 0.85 -8.84; Mo -0.03 5.40 -8.84; Mo 5.11 1.76 -8.85; Mo -5.19 -0.14 9.04; Mo 5.11 -1.04 9.04; Mo 1.25 -0.97 -11.06; Mo -1.32 0.84 -11.07; Mo 1.25 1.76 -11.06; Mo -1.32 -1.88 -11.07; Mo -1.32 -0.14 11.27; Mo 1.25 -1.04 11.27; Mo 1.25 1.69 11.27; Mo -1.32 2.59 11.27; Mo -1.32 -2.86 11.27; Mo -1.32 3.57 -11.07; Mo 3.83 -0.06 -11.07; Mo 1.25 -3.70 -11.06; Mo -3.89 -0.06 -11.07; Mo 3.82 0.78 11.26; Mo -3.90 0.78 11.26; Mo 1.25 -3.77 11.27; Mo 1.25 4.48 -11.06; Mo 3.83 2.67 -11.07; Mo -3.89 2.67 -11.07; Mo 3.82 -1.95 11.26; Mo -3.90 -1.95 11.26; Mo 6.40 0.85 -11.07; Mo 6.40 -0.14 11.27; Mo -6.47 -1.04 11.27; Mo -0.02 -0.05 -13.27; Mo 2.53 0.83 -13.27; Mo -0.02 2.67 -13.27; Mo -0.04 0.77 13.53; Mo -0.02 -2.78 -13.27; Mo -2.60 -0.96 -13.34; Mo 2.53 -1.90 -13.27; Mo -0.04 -1.96 13.53; Mo -2.60 1.77 -13.34; Mo 2.54 -0.13 13.47; Mo -2.62 -1.02 13.46; Mo -2.62 1.71 13.46; Mo 2.54 2.59 13.47; Mo 2.53 3.55 -13.27; Mo -0.04 3.50 13.53; Mo 2.54 -2.86 13.47; Mo -2.62 -3.75 13.46; Mo -5.19 0.82 -13.27; Mo 5.12 -0.96 -13.34; Mo -0.04 -4.69 13.53; Mo -0.02 5.40 -13.27; Mo 5.12 1.77 -13.34; Mo -5.17 -0.14 13.47; Mo 5.10 -1.02 13.46"}, "run_times": ["relaxations with the learned potential PET-MAD, which propose the guest's sites, 3 runs (128 to 156 atoms): 97 to 164 s each on 16 vCPUs (AMD EPYC, Intel Xeon).", "r²SCAN relaxation, 13 runs (128 to 156 atoms): 177 to 1,725 s each on 8 vCPUs (AMD EPYC, Intel Xeon).", "r²SCAN single point, with a search for lower electronic states, in the DFT code, 9 runs (128 to 156 atoms): 340 to 3,143 s each on 16 vCPUs (AMD EPYC, Intel Xeon).", "r²SCAN single point, with a search for lower electronic states, in the DFT code, 2 runs (128 to 156 atoms): 47 to 82 s each on one H200.", "PBEsol stresses of the perfect crystal, for its lattice, in the DFT code (1 atoms): 5 s on 16 vCPUs (AMD EPYC).", "PBEsol single point, with a search for lower electronic states, in the DFT code, 2 runs (128 atoms): 25 to 27 s each on one H200.", "RPBE stresses of the perfect crystal, for its lattice, in the DFT code (1 atoms): 4 s on 16 vCPUs (AMD EPYC).", "RPBE single point, with a search for lower electronic states, in the DFT code, 2 runs (128 atoms): 15 to 18 s each on one H200.", "PBEsol single point, with a search for lower electronic states, in the DFT code, 3 runs (156 atoms): 27 to 37 s each on one H100.", "PBEsol single point, with a search for lower electronic states, in the DFT code (156 atoms): 802 s on 16 vCPUs (Intel Xeon).", "RPBE single point, with a search for lower electronic states, in the DFT code, 3 runs (156 atoms): 31 to 38 s each on one H100.", "RPBE single point, with a search for lower electronic states, in the DFT code (156 atoms): 552 s on 16 vCPUs (AMD EPYC).", "r²SCAN relaxation (156 atoms): 14 s on one H200.", "r²SCAN relaxation, 3 runs (156 to 157 atoms): 18 to 21 s each on one H100.", "r²SCAN single point, with a search for lower electronic states, in the DFT code (156 atoms): 144 s on one H100."]}